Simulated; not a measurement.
{"material": "C2/m HgCdO₂(11-1) on P-4m2 InGaP₂(100) [zincblende (110)]", "family": "junctions of semiconductors and insulators", "design": {"substrate": "InGaP2", "film": "HgCdO2", "fit": 1}, "method": "One abrupt interface between two stoichiometric slabs in vacuum, at 0 K, with the film strained to the substrate. Indices are on the axes of each space group's standard setting. Each crystal was relaxed beforehand in r²SCAN+rVV10 in VASP. The learned potential PET-MAD ranked its faces and endings, and with D3 chose the arrangement, and but for magnetic metals and some other magnets set the film's thinning and inner displacements and each slab's far face, which DFT holds as they are. r²SCAN+rVV10 in our DFT code (PAW, 480 eV, dipole correction) relaxed up to 6 Å on each side of the interface, and the same atoms of each slab alone, for up to three pairs of endings. The values are those of the pair with the highest work of separation less the cost of its two cuts, which is the potential's less what the bare slabs gain in DFT. Band edges are those of the unstrained bulk crystals in HSE06, plus any spin–orbit shift from r²SCAN in VASP, lined up by the atoms' potentials in each slab's middle, and followed to the interface along any field there.", "check_against_measurements": {"summary": "The valence offsets were compared with published measurements on 103 pairs, whatever face was measured, and the conduction offsets on 40, many of them derived from measured gaps. They were 0.91 and 0.93 eV off (root mean square). Half of the valence offsets were within 0.38 eV, but 19 missed by over 1 eV, and the worst by 3.9 eV. Sorted afterwards, those with a face that is said to be made neutral by a partly filled plane, or with a warning of a field, did no better than predicting no change, and those with a gap of over 6 eV were about 1.2 eV off. The work and the dipole are unchecked. About a fifth of the library was added after this comparison: most of its magnets, ordered alloys and semimetals, every crystal of over 24 atoms, and those with Pr, Nd or a noble gas.", "properties": {"valence offset": {"bar": "missed, with a mean error in a change of 0.92 eV, against a bar of 0.35 and 1.76 for predicting no change", "least_change_taken_as_resolved": "0.95 eV"}, "conduction offset": {"bar": "missed, with a mean error in a change of 0.70 eV, against a bar of 0.35 and 1.42 for predicting no change", "least_change_taken_as_resolved": "0.95 eV"}}}, "known_limit": "Our DFT code often warns that a k-mesh, which is shifted off Γ, lacks the crystal's symmetry. For 107 bulk crystals with that warning, the HSE06 gaps were within 0.1 eV of VASP's. Its effect on the slabs is untested.", "warnings": ["Under this face, InGaP₂'s ordered cell has planes with unlike shares of In and Ga, where a random alloy's are alike. So its bare levels and the values belong to this ordering and ending, and needn't be the alloy's.", "InGaP₂ is a small ordered cell, which stands for a crystal whose mixed atoms are usually disordered. Its gap and band edges may differ from a random one's by a few tenths of an eV.", "Nothing tests how far the two crystals would react in time, or whether this interface could be grown. Other faces, endings or oxygen contents can give very different values."], "caution": "Some of these results are doubtful; see the notes after them.", "substrate": {"formula": "InGaP2", "space_group": "P-4m2", "lattice_lengths_A": [3.985, 3.985, 5.709], "face": "(100)", "cells_in_the_ending": 1, "outer_planes_before_relaxing": "InP, GaP at 2.0 Å", "on_the_relaxed_bare_face": "each element's outermost atom lies at a depth of 0.0 Å for P, 0.6 Å for In and 2.1 Å for Ga", "hse06_gap_eV": 1.78, "r2scan_rvv10_gap_without_spin_orbit_coupling_eV": 1.39, "spin_orbit_coupling_included": true, "bare_ionisation_energy_eV": 5.42, "bare_electron_affinity_eV": 3.64}, "film": {"formula": "HgCdO2", "space_group": "C2/m", "lattice_lengths_A": [6.019, 3.463, 6.466], "face": "(11-1)", "cells_in_the_ending": 1, "outer_planes_before_relaxing": "O, HgCd at 0.6 Å, O at 1.1 Å, O at 2.8 Å", "on_the_relaxed_bare_face": "each element's outermost atom lies at a depth of 0.0 Å for O, 0.4 Å for Hg and 0.5 Å for Cd", "note": "The lattice lengths are the unstrained crystal's, and the bare levels the strained film's.", "hse06_gap_eV": 1.85, "r2scan_rvv10_gap_without_spin_orbit_coupling_eV": 0.79, "spin_orbit_coupling_included": true, "bare_ionisation_energy_eV": 6.3, "bare_electron_affinity_eV": 4.45}, "fit": "4 cells of HgCdO₂(11-1) on 4 of InGaP₂(100), with [1-10] along [011], in 91.0 Å² and 224 atoms; the film is strained by +1.9% and −3.1% in the plane and +0.6% along its normal", "values": {"valence_offset_eV": -1.32, "conduction_offset_eV": -1.25, "work_of_separation_J_per_m2": 1.02, "shortest_distance_across_A": 1.61, "interface_dipole_eV": -0.44, "alignment": "staggered (type II), with the lower conduction edge in HgCdO₂ and the higher valence edge in InGaP₂"}, "standard_errors": {"work_of_separation_J_per_m2": 0.01, "valence_offset_eV": 0.21, "conduction_offset_eV": 0.21, "interface_dipole_eV": 0.3, "shortest_distance_across_A": 0.01}, "definitions": {"valence_offset_eV": "The film's valence edge less the substrate's.", "conduction_offset_eV": "The film's conduction edge less the substrate's.", "work_of_separation_J_per_m2": "The energy to part the interface into two relaxed slabs, with the film still strained.", "shortest_distance_across_A": "The shortest distance between an atom of the substrate and one of the film.", "interface_dipole_eV": "How far joining raises the film's levels against the substrate's, from where a common vacuum level puts them.", "standard_errors": "Rough allowances for tied endings, a field in a slab, charge in r²SCAN's bands or a semimetal's gap on the k-mesh. They aren't statistical, and leave out the method's own error."}, "search": ["the learned potential PET-MAD, with D3's dispersion, relaxed 32 placings of 2 pairs of endings, and has a work of separation of 1.01 J/m² for this one", "InGaP₂ ends, before relaxing and in one cell of its face, in InP, GaP at 2.0 Å", "HgCdO₂ ends, before relaxing and in one cell of its face, in O, HgCd at 0.6 Å, O at 1.1 Å, O at 2.8 Å", "InGaP₂'s indices are on its ordered cell's axes, and its (100) is the (110) face of its parent zincblende"], "other_endings": ["in the same DFT with InGaP₂ ending in GaP, InP at 2.0 Å, which ranks 0.02 J/m² behind: valence offset −1.43 eV, conduction offset −1.36 eV, dipole −0.89 eV and work of separation 0.99 J/m², with a bare ionisation energy of 5.76 eV for InGaP₂ and O–P nearest across (its joined cell's furthest atom, of O, moved 1.92 Å; less sure, for charge in r²SCAN's own bands, a rearranged joined cell and the start of a reaction or of mixing)", "another pair of endings ties with the first, in this ranking or in the potential's alone, so its values could have come first"], "bonding": "shortest distance across 1.61 Å (O–P, the film's atom first); contacts within 1.17 times their covalent radii and 0.7 Å of both atoms' shortest: O–P 1.1 per nm² at 1.61 Å, O–In 3.3 per nm² at 2.09–2.19 Å", "structure": {"cell_A": [[3.985, 5.709, 0.0], [-11.954, 5.709, 0.0], [0.0, 0.0, 60.48]], "symbols": "Ga P In P Ga P In P Ga P In P Ga P In P Ga P In P Ga P In P Ga P In P Ga P In P Ga P In P Ga P In P Ga P In P Ga P In P Ga P In P Ga P In P Ga P In P Ga P In P Ga P In P Ga P In P Ga P In P Ga P In P Ga P In P Ga P In P Ga P In P Ga P In P O Hg Cd O O Hg Cd O O Hg Cd O O Hg Cd O O Hg Cd O O Hg Cd O O Hg Cd O O Hg Cd O O Hg Cd O O Hg Cd O O Hg Cd O O Hg Cd O O Hg Cd O O Hg Cd O O Hg Cd O O Hg Cd O O Hg Cd O O Hg Cd O O Hg Cd O O Hg Cd O O Hg Cd O O Hg Cd O O Hg Cd O O Hg Cd O O Hg Cd O O Hg Cd O O Hg Cd O O Hg Cd O O Hg Cd O O Hg Cd O O Hg Cd O O Hg Cd O", "substrate_atoms": 96, "positions_from_the_learned_potential_A": [[-5.98, 8.21, 8.35], [-7.97, 7.16, 7.66], [-7.97, 5.73, 9.79], [-5.98, 9.89, 9.97], [-5.97, 8.55, 11.94], [-7.97, 7.23, 11.88], [-7.97, 5.71, 13.9], [-5.98, 9.87, 13.9], [-5.98, 8.56, 15.89], [-7.97, 7.26, 15.89], [-7.97, 5.71, 17.88], [-5.98, 9.87, 17.88], [-5.98, 8.56, 19.88], [-7.97, 7.26, 19.88], [-7.97, 5.71, 21.87], [-5.98, 9.87, 21.87], [-5.98, 8.56, 23.86], [-7.97, 7.26, 23.86], [-7.94, 5.72, 25.86], [-5.95, 9.89, 25.85], [-5.96, 8.65, 27.89], [-7.95, 7.38, 27.77], [-7.85, 5.82, 29.68], [-5.89, 10.0, 29.89], [-2.0, 8.21, 8.35], [-3.99, 7.16, 7.66], [-3.98, 5.73, 9.79], [-5.98, 4.18, 9.97], [-1.99, 8.55, 11.94], [-3.98, 7.23, 11.88], [-3.98, 5.71, 13.9], [-5.98, 4.16, 13.9], [-1.99, 8.56, 15.89], [-3.98, 7.26, 15.89], [-3.98, 5.71, 17.88], [-5.98, 4.16, 17.88], [-1.99, 8.56, 19.88], [-3.98, 7.26, 19.88], [-3.98, 5.71, 21.87], [-5.98, 4.16, 21.87], [-1.99, 8.56, 23.86], [-3.98, 7.26, 23.86], [-3.99, 5.71, 25.85], [-5.98, 4.13, 25.86], [-2.01, 8.56, 27.89], [-4.01, 7.27, 27.89], [-3.99, 5.29, 29.43], [-6.06, 4.05, 29.93], [-9.97, 8.21, 8.35], [-0.0, 1.45, 7.66], [0.0, 0.02, 9.79], [1.99, 4.18, 9.97], [-9.96, 8.55, 11.94], [0.0, 1.52, 11.88], [0.0, 0.0, 13.9], [1.99, 4.16, 13.9], [1.99, 2.85, 15.89], [-0.0, 1.55, 15.89], [0.0, 0.0, 17.88], [1.99, 4.16, 17.88], [1.99, 2.85, 19.88], [-0.0, 1.55, 19.88], [0.0, 0.0, 21.87], [1.99, 4.16, 21.87], [1.99, 2.85, 23.86], [-0.0, 1.55, 23.86], [-11.95, 5.71, 25.87], [1.97, 4.18, 25.8], [1.98, 2.93, 27.81], [0.03, 1.53, 27.86], [3.87, 5.72, 29.91], [2.02, 4.0, 29.85], [-2.0, 2.5, 8.35], [-0.0, 7.16, 7.66], [0.0, 5.73, 9.79], [-1.99, 4.18, 9.97], [-1.99, 2.84, 11.94], [0.0, 7.23, 11.88], [-0.0, 5.71, 13.9], [-1.99, 4.16, 13.9], [-1.99, 2.85, 15.89], [-0.0, 7.26, 15.89], [-0.0, 5.71, 17.88], [-1.99, 4.16, 17.88], [-1.99, 2.85, 19.88], [-0.0, 7.26, 19.88], [-0.0, 5.71, 21.87], [-1.99, 4.16, 21.87], [-1.99, 2.85, 23.86], [-0.0, 7.26, 23.86], [-0.04, 5.71, 25.87], [-2.01, 4.13, 25.83], [-2.01, 2.77, 27.81], [-0.04, 7.2, 27.9], [-0.05, 5.4, 29.69], [-2.02, 3.88, 29.84], [3.34, 5.2, 52.82], [-4.23, 2.45, 52.4], [1.32, 4.52, 52.28], [1.14, 6.82, 51.92], [1.54, 4.4, 50.02], [-9.08, 8.77, 49.5], [1.37, 6.63, 49.57], [-0.77, 6.0, 48.99], [1.75, 6.43, 47.31], [3.05, 5.05, 46.72], [-0.44, 5.76, 46.72], [-4.63, 2.24, 46.12], [-0.01, 5.61, 44.47], [1.28, 4.23, 43.87], [-4.2, 2.08, 43.87], [-9.38, 8.55, 43.27], [-3.77, 1.93, 41.62], [1.51, 6.26, 41.02], [-8.96, 8.4, 41.02], [2.8, 4.88, 40.42], [-1.56, 6.82, 38.77], [-0.26, 5.44, 38.17], [3.22, 4.72, 38.17], [1.03, 4.05, 37.57], [-8.37, 10.25, 35.91], [-0.01, 7.43, 35.32], [1.47, 3.86, 35.33], [1.39, 6.09, 34.84], [1.61, 3.7, 33.01], [-1.91, 6.82, 32.36], [1.69, 6.01, 32.62], [-2.64, 2.52, 32.79], [-3.63, 6.63, 52.82], [-7.22, 9.59, 52.4], [-5.65, 5.95, 52.28], [-5.83, 8.25, 51.92], [-5.44, 5.83, 50.02], [-4.1, 4.48, 49.5], [-5.6, 8.06, 49.57], [-7.74, 7.42, 48.99], [-5.22, 7.86, 47.31], [-3.93, 6.48, 46.72], [-7.42, 7.19, 46.72], [-7.62, 9.37, 46.12], [-6.99, 7.04, 44.47], [-5.69, 5.66, 43.87], [-7.19, 9.22, 43.87], [-4.4, 4.27, 43.27], [-6.76, 9.07, 41.62], [-5.47, 7.69, 41.02], [-3.98, 4.12, 41.02], [-4.18, 6.3, 40.42], [-8.53, 8.25, 38.77], [-7.23, 6.87, 38.17], [-3.75, 6.15, 38.17], [-5.94, 5.48, 37.57], [-3.42, 5.85, 35.85], [-7.07, 8.88, 35.33], [-5.6, 5.28, 35.33], [-5.78, 7.52, 34.71], [-5.49, 5.2, 32.96], [-9.08, 8.07, 32.21], [-5.63, 7.34, 32.49], [-5.46, 9.19, 31.2], [1.35, 2.35, 52.82], [-2.24, 5.31, 52.4], [-0.67, 1.67, 52.28], [-0.85, 3.97, 51.92], [-0.46, 1.55, 50.02], [-11.07, 5.91, 49.5], [-0.62, 3.78, 49.57], [-2.76, 3.14, 48.99], [-0.24, 3.57, 47.31], [1.05, 2.19, 46.72], [-2.43, 2.91, 46.72], [-2.64, 5.09, 46.12], [-2.01, 2.75, 44.47], [-0.71, 1.37, 43.87], [-2.21, 4.94, 43.87], [-11.38, 5.7, 43.27], [-1.78, 4.79, 41.62], [-0.49, 3.41, 41.02], [-10.95, 5.54, 41.02], [0.8, 2.02, 40.42], [-3.55, 3.97, 38.77], [-2.25, 2.59, 38.17], [1.23, 1.87, 38.17], [-0.96, 1.2, 37.57], [-10.35, 7.35, 35.91], [-2.04, 4.54, 35.33], [-0.54, 1.08, 35.42], [-0.65, 3.25, 34.76], [-0.42, 1.03, 31.68], [-4.04, 3.87, 32.72], [-0.54, 3.19, 32.41], [-0.39, 5.65, 31.82], [-5.62, 3.77, 52.82], [-9.21, 6.73, 52.4], [-3.66, 8.8, 52.28], [-7.83, 5.4, 51.92], [-3.44, 8.68, 50.02], [-2.11, 7.34, 49.5], [-7.59, 5.2, 49.57], [-5.75, 10.28, 48.99], [-7.21, 5.0, 47.31], [-5.92, 3.62, 46.72], [-5.42, 10.04, 46.72], [-9.61, 6.52, 46.12], [-4.99, 9.89, 44.47], [-3.7, 8.51, 43.87], [-9.18, 6.37, 43.87], [-2.41, 7.12, 43.27], [-8.75, 6.21, 41.62], [-7.46, 4.83, 41.02], [-1.98, 6.97, 41.02], [-6.17, 3.45, 40.42], [-10.52, 5.39, 38.77], [-5.24, 9.72, 38.17], [-5.74, 3.3, 38.17], [-3.95, 8.34, 37.57], [-5.4, 3.01, 35.83], [-9.02, 5.99, 35.37], [-3.59, 8.08, 35.33], [-7.73, 4.61, 34.77], [-3.45, 7.9, 32.96], [-10.85, 5.34, 33.06], [-7.54, 4.4, 32.54], [-7.71, 6.64, 31.65]], "relaxed_positions_A": [[-5.98, 8.21, 8.35], [-7.97, 7.16, 7.66], [-7.97, 5.73, 9.79], [-5.98, 9.89, 9.97], [-5.97, 8.55, 11.94], [-7.97, 7.23, 11.88], [-7.97, 5.71, 13.9], [-5.98, 9.87, 13.9], [-5.98, 8.56, 15.89], [-7.97, 7.26, 15.89], [-7.97, 5.71, 17.88], [-5.98, 9.87, 17.88], [-5.98, 8.56, 19.88], [-7.97, 7.26, 19.88], [-7.97, 5.71, 21.87], [-5.98, 9.87, 21.87], [-5.98, 8.56, 23.86], [-7.97, 7.26, 23.86], [-7.94, 5.73, 25.86], [-5.95, 9.9, 25.85], [-5.96, 8.67, 27.88], [-7.94, 7.39, 27.77], [-7.84, 5.79, 29.64], [-5.89, 10.01, 29.87], [-2.0, 8.21, 8.35], [-3.99, 7.16, 7.66], [-3.98, 5.73, 9.79], [-5.98, 4.18, 9.97], [-1.99, 8.55, 11.94], [-3.98, 7.23, 11.88], [-3.98, 5.71, 13.9], [-5.98, 4.16, 13.9], [-1.99, 8.56, 15.89], [-3.98, 7.26, 15.89], [-3.98, 5.71, 17.88], [-5.98, 4.16, 17.88], [-1.99, 8.56, 19.88], [-3.98, 7.26, 19.88], [-3.98, 5.71, 21.87], [-5.98, 4.16, 21.87], [-1.99, 8.56, 23.86], [-3.98, 7.26, 23.86], [-4.0, 5.71, 25.86], [-5.98, 4.13, 25.87], [-2.01, 8.55, 27.89], [-4.02, 7.26, 27.91], [-3.99, 5.3, 29.46], [-6.05, 4.01, 29.95], [-9.97, 8.21, 8.35], [-0.0, 1.45, 7.66], [0.0, 0.02, 9.79], [1.99, 4.18, 9.97], [-9.96, 8.55, 11.94], [0.0, 1.52, 11.88], [0.0, 0.0, 13.9], [1.99, 4.16, 13.9], [1.99, 2.85, 15.89], [0.0, 1.55, 15.89], [0.0, 0.0, 17.88], [1.99, 4.16, 17.88], [1.99, 2.85, 19.88], [0.0, 1.55, 19.88], [0.0, 0.0, 21.87], [1.99, 4.16, 21.87], [1.99, 2.85, 23.86], [0.0, 1.55, 23.86], [-11.95, 5.72, 25.87], [1.98, 4.19, 25.81], [1.98, 2.93, 27.81], [0.03, 1.54, 27.87], [3.88, 5.73, 29.91], [2.03, 4.0, 29.87], [-2.0, 2.5, 8.35], [-0.0, 7.16, 7.66], [0.0, 5.73, 9.79], [-1.99, 4.18, 9.97], [-1.99, 2.84, 11.94], [0.0, 7.23, 11.88], [0.0, 5.71, 13.9], [-1.99, 4.16, 13.9], [-1.99, 2.85, 15.89], [0.0, 7.26, 15.89], [0.0, 5.71, 17.88], [-1.99, 4.16, 17.88], [-1.99, 2.85, 19.88], [0.0, 7.26, 19.88], [0.0, 5.71, 21.87], [-1.99, 4.16, 21.87], [-1.99, 2.85, 23.86], [0.0, 7.26, 23.86], [-0.04, 5.71, 25.87], [-2.02, 4.13, 25.84], [-2.01, 2.78, 27.8], [-0.04, 7.2, 27.91], [-0.06, 5.39, 29.69], [-2.02, 3.87, 29.86], [3.32, 5.22, 52.8], [-4.26, 2.47, 52.38], [1.3, 4.54, 52.26], [1.11, 6.84, 51.9], [1.51, 4.42, 50.0], [-9.11, 8.79, 49.48], [1.35, 6.65, 49.55], [-0.79, 6.02, 48.97], [1.73, 6.45, 47.29], [3.02, 5.07, 46.69], [-0.47, 5.78, 46.7], [-4.65, 2.26, 46.1], [-0.04, 5.63, 44.44], [1.26, 4.25, 43.85], [-4.23, 2.1, 43.85], [-9.41, 8.57, 43.25], [-3.8, 1.95, 41.6], [1.48, 6.28, 41.0], [-8.98, 8.42, 41.0], [2.77, 4.9, 40.4], [-1.58, 6.84, 38.75], [-0.29, 5.46, 38.15], [3.2, 4.74, 38.15], [1.01, 4.07, 37.55], [-8.37, 10.25, 35.92], [-0.01, 7.43, 35.31], [1.47, 3.86, 35.31], [1.38, 6.09, 34.84], [1.63, 3.7, 33.03], [-1.9, 6.81, 32.36], [1.71, 5.99, 32.61], [-2.62, 2.5, 32.82], [-3.65, 6.65, 52.8], [-7.24, 9.61, 52.38], [-5.68, 5.97, 52.26], [-5.86, 8.27, 51.9], [-5.46, 5.85, 50.0], [-4.13, 4.5, 49.48], [-5.63, 8.08, 49.55], [-7.76, 7.44, 48.97], [-5.24, 7.88, 47.29], [-3.95, 6.5, 46.69], [-7.44, 7.21, 46.7], [-7.64, 9.39, 46.1], [-7.01, 7.06, 44.44], [-5.72, 5.68, 43.85], [-7.21, 9.24, 43.85], [-4.43, 4.29, 43.25], [-6.79, 9.09, 41.6], [-5.49, 7.71, 41.0], [-4.0, 4.14, 41.0], [-4.2, 6.32, 40.4], [-8.55, 8.27, 38.75], [-7.26, 6.89, 38.15], [-3.77, 6.17, 38.15], [-5.97, 5.5, 37.55], [-3.43, 5.86, 35.85], [-7.08, 8.87, 35.33], [-5.6, 5.28, 35.3], [-5.79, 7.51, 34.7], [-5.47, 5.2, 32.95], [-9.08, 8.06, 32.18], [-5.62, 7.34, 32.46], [-5.49, 9.21, 31.22], [1.33, 2.37, 52.8], [-2.26, 5.33, 52.38], [-0.7, 1.69, 52.26], [-0.88, 3.99, 51.9], [-0.48, 1.56, 50.0], [-11.1, 5.93, 49.48], [-0.64, 3.8, 49.55], [-2.78, 3.16, 48.97], [-0.26, 3.59, 47.29], [1.03, 2.21, 46.69], [-2.46, 2.93, 46.7], [-2.66, 5.11, 46.1], [-2.03, 2.77, 44.44], [-0.74, 1.39, 43.85], [-2.23, 4.96, 43.85], [-11.4, 5.72, 43.25], [-1.8, 4.81, 41.6], [-0.51, 3.43, 41.0], [-10.97, 5.56, 41.0], [0.78, 2.04, 40.4], [-3.57, 3.99, 38.75], [-2.28, 2.61, 38.15], [1.21, 1.89, 38.15], [-0.99, 1.22, 37.55], [-10.35, 7.35, 35.91], [-2.05, 4.53, 35.32], [-0.54, 1.07, 35.38], [-0.64, 3.25, 34.77], [-0.37, 1.01, 31.72], [-4.02, 3.85, 32.71], [-0.53, 3.19, 32.4], [-0.37, 5.64, 31.84], [-5.65, 3.79, 52.8], [-9.24, 6.75, 52.38], [-3.68, 8.82, 52.26], [-7.85, 5.41, 51.9], [-3.47, 8.7, 50.0], [-2.13, 7.36, 49.48], [-7.62, 5.22, 49.55], [-5.77, 10.3, 48.97], [-7.24, 5.02, 47.29], [-5.94, 3.64, 46.69], [-5.45, 10.06, 46.7], [-9.63, 6.54, 46.1], [-5.02, 9.91, 44.44], [-3.72, 8.53, 43.85], [-9.21, 6.39, 43.85], [-2.43, 7.14, 43.25], [-8.78, 6.23, 41.6], [-7.48, 4.85, 41.0], [-2.01, 6.99, 41.0], [-6.19, 3.47, 40.4], [-10.54, 5.41, 38.75], [-5.27, 9.74, 38.15], [-5.77, 3.32, 38.15], [-3.98, 8.36, 37.55], [-5.41, 3.02, 35.83], [-9.02, 5.99, 35.35], [-3.59, 8.08, 35.3], [-7.73, 4.6, 34.74], [-3.45, 7.89, 32.96], [-10.87, 5.3, 33.05], [-7.53, 4.39, 32.51], [-7.7, 6.62, 31.64]], "largest_force_eV_per_A": 0.064}, "notes_on_the_results": {"warnings": ["In r²SCAN's narrower gaps the two crystals' bands overlap, so charge that passes between them may make the offsets too small.", "The joined cell has rearranged, moving an atom of O in HgCdO₂ by 1.4 Å, and another search could end elsewhere.", "The crystals have begun to react or mix, and the values include that. These atoms have lost at least half of their shortest bonds to their own crystal, and are bonded to the other: 1 O of HgCdO₂ (from Hg to P)."]}, "run_times": ["structure search with the learned potential PET-MAD and D3 (224 atoms): 363 s on 16 vCPUs (Intel Xeon).", "r²SCAN+rVV10 potentials and edges of a bulk crystal in our DFT code, 2 runs (4 atoms): 4 to 5 s each on 16 vCPUs (AMD EPYC).", "HSE06 band edges of a bulk crystal in our DFT code, 2 runs (4 atoms): 6 to 8 s each on 16 vCPUs (AMD EPYC).", "r²SCAN+rVV10 relaxation of a slab in our DFT code, 5 runs (96 to 224 atoms): 60 to 1,014 s each on 16 vCPUs (AMD EPYC).", "r²SCAN+rVV10 single point of a slab in our DFT code, 2 runs (224 atoms): 185 to 377 s each on 60 vCPUs (AMD EPYC).", "r²SCAN+rVV10 single point of a slab in our DFT code, 3 runs (96 to 128 atoms): 60 to 149 s each on 16 vCPUs (AMD EPYC)."]}